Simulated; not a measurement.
{"formula": "Be3(AsO4)2", "space_group": "C2/c", "property": "Bader charges", "method": {"name": "r²SCAN, with Bader's analysis of the density", "program": "our DFT code", "known_error": "In our tests on over 100 crystals, our DFT code's and VASP's mean charges of an element differed by 0.01 e in the median, and by about 0.3 e at most, in perchlorates, where our DFT code's match a calculation with all the electrons."}, "notes": ["Sites are numbered by element in the order of the structure's list, and are given only where an element's atoms differ by 0.05 e or more.", "A Bader charge is not an oxidation state: in a salt it's usually smaller, and in an alloy it also counts how the atoms share the space.", "Our own script averages the atoms' charges, and gives any maximum of the density on a bond between two like atoms of a non-metal or metalloid to those atoms.", "The remaining notes are on the crystal's structure and ground state.", "The gap in r²SCAN is typically 20 to 30% too narrow, by our tests."], "values": {"mean_charges_e": {"Be": 1.77, "As": 2.9, "O": -1.39}, "charges_of_unlike_sites_e": {"O1": -1.44, "O2": -1.44, "O3": -1.34, "O4": -1.34}, "mean_basin_volumes_Å3": {"Be": 1.4, "As": 7.3, "O": 14.9}}, "structure": {"cell": {"a": 7.878, "b": 5.254, "c": 13.744, "beta": 104.48}, "sites": [["Be", "4e", 0, 0.071, 0.25], ["Be", "8f", 0.0367, 0.3305, 0.0614], ["As", "8f", 0.2122, 0.1387, 0.63], ["O", "8f", 0.0728, 0.2652, 0.3509], ["O", "8f", 0.0942, 0.3696, 0.5553], ["O", "8f", 0.1599, 0.1055, 0.7392], ["O", "8f", 0.1806, 0.1253, 0.0629]], "relaxed_in": "r²SCAN", "starting_structure": "a guess, made by putting other elements into another crystal's structure, and relaxing or resizing it with learned potentials"}, "ground_state": {"method": "r²SCAN", "program": "our DFT code", "energy_above_hull_meV_per_atom": 0, "magnetic_order": "none"}, "run_times": {"this_property": ["Our DFT code, r²SCAN single point with Bader charges (26 atoms, 144 k-points): 19 s on 16 vCPUs (Intel Xeon)."]}}